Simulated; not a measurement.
{"material": "R-3m BaSiF₆(11-20) on Fm-3m PbF₂(111)", "family": "junctions of semiconductors and insulators", "design": {"substrate": "PbF2", "film": "BaSiF6", "fit": 1}, "method": "One abrupt interface between two stoichiometric slabs in vacuum, at 0 K, with the film strained to the substrate. Indices are on the axes of each space group's standard setting. Each crystal was relaxed beforehand in r²SCAN+rVV10 in VASP. The learned potential PET-MAD ranked its faces and endings, and with D3 chose the arrangement, and but for magnetic metals and some other magnets set the film's thinning and inner displacements and each slab's far face, which DFT holds as they are. r²SCAN+rVV10 in our DFT code (PAW, 480 eV, dipole correction) relaxed up to 6 Å on each side of the interface, and the same atoms of each slab alone, for up to three pairs of endings. The values are those of the pair with the highest work of separation less the cost of its two cuts, which is the potential's less what the bare slabs gain in DFT. Band edges are those of the unstrained bulk crystals in HSE06, plus any spin–orbit shift, lined up by the atoms' potentials in each slab's middle, and followed to the interface along any field there. The spin–orbit shifts of PbF₂ are HSE06's own, on that build. They're how far the whole zone's edges move, against the mean potential, when the coupling is turned on. The spin–orbit shifts of BaSiF₆ are from r²SCAN in VASP.", "check_against_measurements": {"summary": "The valence offsets were compared with published measurements on 103 pairs, whatever face was measured, and the conduction offsets on 40, many of them derived from measured gaps. They were 0.91 and 0.93 eV off (root mean square). Half of the valence offsets were within 0.38 eV, but 19 missed by over 1 eV, and the worst by 3.9 eV. Sorted afterwards, those with a face that is said to be made neutral by a partly filled plane, or with a warning of a field, did no better than predicting no change, and those with a gap of over 6 eV were about 1.2 eV off. The work and the dipole are unchecked. About a fifth of the library was added after this comparison: most of its magnets, ordered alloys and semimetals, every crystal of over 24 atoms, and those with Pr, Nd or a noble gas.", "properties": {"valence offset": {"bar": "missed, with a mean error in a change of 0.92 eV, against a bar of 0.35 and 1.76 for predicting no change", "least_change_taken_as_resolved": "0.95 eV"}, "conduction offset": {"bar": "missed, with a mean error in a change of 0.70 eV, against a bar of 0.35 and 1.42 for predicting no change", "least_change_taken_as_resolved": "0.95 eV"}}}, "known_limit": "Our DFT code often warns that a k-mesh, which is shifted off Γ, lacks the crystal's symmetry. For 107 bulk crystals with that warning, the HSE06 gaps were within 0.1 eV of VASP's. Its effect on the slabs is untested.", "warnings": ["Nothing tests how far the two crystals would react in time, or whether this interface could be grown. Other faces, endings or oxygen contents can give very different values."], "caution": "Some of these results are doubtful; see the notes after them.", "substrate": {"formula": "PbF2", "space_group": "Fm-3m", "lattice_lengths_A": [5.894, 5.894, 5.894], "face": "(111)", "cells_in_the_ending": 1, "outer_planes_before_relaxing": "F, Pb at 0.9 Å, F at 1.7 Å", "on_the_relaxed_bare_face": "each element's outermost atom lies at a depth of 0.0 Å for F and 0.7 Å for Pb", "hse06_gap_eV": 5.32, "r2scan_rvv10_gap_without_spin_orbit_coupling_eV": 4.88, "spin_orbit_coupling_included": true, "bare_ionisation_energy_eV": 7.55, "bare_electron_affinity_eV": 2.23}, "film": {"formula": "BaSiF6", "space_group": "R-3m", "lattice_lengths_A": [7.131, 7.131, 6.939], "face": "(11-20)", "cells_in_the_ending": 1, "outer_planes_before_relaxing": "F₂, BaSiF₂ at 1.2 Å, F₂ at 2.4 Å", "on_the_relaxed_bare_face": "each element's outermost atom lies at a depth of 0.0 Å for F, 1.1 Å for Si and 1.3 Å for Ba", "note": "The lattice lengths are the unstrained crystal's, and the bare levels the strained film's.", "hse06_gap_eV": 10.32, "r2scan_rvv10_gap_without_spin_orbit_coupling_eV": 8.84, "spin_orbit_coupling_included": true, "bare_ionisation_energy_eV": 10.46, "bare_electron_affinity_eV": 0.15}, "fit": "3 cells of BaSiF₆(11-20) on 6 of PbF₂(111), with [0001] along [1-21], in 90.2 Å² and 252 atoms; the film is strained by +4.0% and +1.2% in the plane and −1.3% along its normal", "values": {"valence_offset_eV": -2.63, "conduction_offset_eV": 2.37, "work_of_separation_J_per_m2": 0.6, "shortest_distance_across_A": 2.52, "interface_dipole_eV": 0.28, "alignment": "straddling (type I), with the lower conduction edge in PbF₂ and the higher valence edge in PbF₂"}, "standard_errors": {}, "definitions": {"valence_offset_eV": "The film's valence edge less the substrate's.", "conduction_offset_eV": "The film's conduction edge less the substrate's.", "work_of_separation_J_per_m2": "The energy to part the interface into two relaxed slabs, with the film still strained.", "shortest_distance_across_A": "The shortest distance between an atom of the substrate and one of the film.", "interface_dipole_eV": "How far joining raises the film's levels against the substrate's, from where a common vacuum level puts them."}, "search": ["the learned potential PET-MAD, with D3's dispersion, relaxed 32 placings, and has a work of separation of 0.56 J/m² for this one", "PbF₂ ends, before relaxing and in one cell of its face, in F, Pb at 0.9 Å, F at 1.7 Å", "BaSiF₆ ends, before relaxing and in one cell of its face, in F₂, BaSiF₂ at 1.2 Å, F₂ at 2.4 Å"], "other_endings": [], "bonding": "shortest distance across 2.52 Å (Ba–F, the film's atom first); contacts within 1.17 times their covalent radii and 0.7 Å of both atoms' shortest: Ba–F 3.3 per nm² at 2.52–2.55 Å", "structure": {"cell_A": [[0.0, 7.218, 0.0], [-12.502, 0.0, 0.0], [0.0, 0.0, 53.76]], "symbols": "F Pb F F Pb F F Pb F F Pb F F Pb F F Pb F F Pb F F Pb F F Pb F F Pb F F Pb F F Pb F F Pb F F Pb F F Pb F F Pb F F Pb F F Pb F F Pb F F Pb F F Pb F F Pb F F Pb F F Pb F F Pb F F Pb F F Pb F F Pb F F Pb F F Pb F F Pb F F Pb F F Pb F F Pb F F Pb F F Pb F F F Ba Si F F F F F F Ba Si F F F F F F Ba Si F F F F F F Ba Si F F F F F F Ba Si F F F F F F Ba Si F F F F F F Ba Si F F F F F F Ba Si F F F F F F Ba Si F F F F F F Ba Si F F F F F F Ba Si F F F F F F Ba Si F F F F F F Ba Si F F F F F F Ba Si F F F F F F Ba Si F F F F F F Ba Si F F F F F F Ba Si F F F F F F Ba Si F F F F", "substrate_atoms": 108, "positions_from_the_learned_potential_A": [[-8.34, 0.01, 6.81], [-6.26, 1.21, 7.48], [-8.34, 2.41, 8.4], [-6.25, 1.21, 9.94], [-8.34, 2.41, 10.86], [-8.34, 0.0, 11.73], [-8.34, 2.41, 13.43], [-8.34, 0.0, 14.29], [-6.25, 1.2, 15.14], [-8.34, 0.0, 16.84], [-6.25, 1.2, 17.69], [-8.34, 2.41, 18.54], [-6.25, 1.2, 20.24], [-8.31, 2.44, 21.11], [-8.24, 7.17, 22.19], [-8.36, 2.81, 23.6], [-8.48, 0.39, 24.42], [-6.34, 1.04, 23.99], [-10.42, 3.62, 6.81], [-8.34, 4.82, 7.48], [-10.42, 6.02, 8.4], [-8.33, 4.82, 9.94], [-10.42, 6.02, 10.86], [-10.42, 3.61, 11.73], [-10.42, 6.02, 13.43], [-10.42, 3.61, 14.29], [-8.34, 4.81, 15.14], [-10.42, 3.61, 16.84], [-8.34, 4.81, 17.69], [-10.42, 6.02, 18.54], [-8.34, 4.81, 20.24], [-10.41, 6.02, 21.13], [-10.36, 3.67, 21.87], [-10.2, 5.88, 23.76], [-10.51, 3.57, 24.4], [-7.29, 6.01, 25.63], [-4.17, 0.01, 6.81], [-2.09, 1.21, 7.48], [-4.17, 2.41, 8.4], [-2.08, 1.21, 9.94], [-4.17, 2.41, 10.86], [-4.17, 0.0, 11.73], [-4.17, 2.41, 13.43], [-4.17, 0.0, 14.29], [-2.08, 1.2, 15.14], [-4.17, 0.0, 16.84], [-2.08, 1.2, 17.69], [-4.17, 2.41, 18.54], [-2.08, 1.2, 20.24], [-4.18, 2.4, 21.11], [-4.15, 0.07, 22.02], [-4.17, 2.61, 23.69], [-4.24, 7.15, 24.43], [-1.61, 1.41, 23.46], [-6.25, 3.62, 6.81], [-4.17, 4.82, 7.48], [-6.25, 6.02, 8.4], [-4.17, 4.82, 9.94], [-6.25, 6.02, 10.86], [-6.25, 3.61, 11.73], [-6.25, 6.02, 13.43], [-6.25, 3.61, 14.29], [-4.17, 4.81, 15.14], [-6.25, 3.61, 16.84], [-4.17, 4.81, 17.69], [-6.25, 6.02, 18.54], [-4.17, 4.81, 20.24], [-6.21, 5.99, 21.11], [-6.29, 3.56, 21.94], [-5.57, 5.55, 23.44], [-6.14, 3.61, 24.59], [-4.19, 4.68, 25.68], [-0.0, 0.01, 6.81], [-10.43, 1.21, 7.48], [-0.0, 2.41, 8.4], [-10.42, 1.21, 9.94], [-0.0, 2.41, 10.86], [-0.0, 0.0, 11.73], [-12.5, 2.41, 13.43], [-0.0, 0.0, 14.29], [-10.42, 1.2, 15.14], [-0.0, 0.0, 16.84], [-10.42, 1.2, 17.69], [-12.5, 2.41, 18.54], [-10.42, 1.2, 20.24], [-12.46, 2.42, 21.2], [-0.01, 7.08, 21.87], [-10.95, 1.47, 23.3], [-0.02, 7.21, 24.28], [-12.31, 2.01, 25.65], [-2.08, 3.62, 6.81], [-0.01, 4.82, 7.48], [-2.08, 6.02, 8.4], [-12.5, 4.82, 9.94], [-2.09, 6.02, 10.86], [-2.08, 3.61, 11.73], [-2.08, 6.02, 13.43], [-2.08, 3.61, 14.29], [-0.0, 4.81, 15.14], [-2.08, 3.61, 16.84], [0.0, 4.81, 17.69], [-2.08, 6.02, 18.54], [0.0, 4.81, 20.24], [-2.1, 6.03, 21.1], [-2.21, 3.65, 22.03], [-2.26, 5.88, 23.69], [-2.06, 3.55, 24.37], [-0.0, 4.15, 23.38], [-6.33, 6.49, 46.94], [-1.01, 1.9, 46.95], [-5.75, 1.78, 45.66], [-1.59, 2.99, 45.82], [-3.06, 2.09, 45.79], [-4.29, 6.29, 45.79], [-0.98, 1.95, 44.59], [-6.37, 6.43, 44.58], [-4.36, 1.6, 43.37], [-2.98, 6.81, 43.37], [-3.67, 4.2, 42.24], [-3.67, 0.59, 42.18], [-5.04, 6.82, 42.19], [-2.31, 1.59, 42.19], [-2.99, 6.8, 41.0], [-4.36, 1.6, 41.0], [-6.44, 6.41, 39.86], [-0.9, 2.0, 39.86], [-5.75, 1.8, 38.67], [-1.58, 3.0, 38.67], [-2.94, 1.98, 38.68], [-4.4, 6.43, 38.67], [-0.9, 1.99, 37.48], [-6.44, 6.41, 37.48], [-4.36, 1.59, 36.34], [-2.98, 6.81, 36.34], [-3.67, 4.2, 35.15], [-3.67, 0.6, 35.15], [-5.03, 6.79, 35.16], [-2.32, 1.62, 35.15], [-2.99, 6.8, 33.97], [-4.36, 1.6, 33.96], [-6.44, 6.41, 32.82], [-0.9, 2.0, 32.82], [-5.76, 1.79, 31.61], [-1.59, 3.0, 31.64], [-2.96, 2.0, 31.63], [-4.38, 6.4, 31.61], [-0.92, 1.99, 30.46], [-6.43, 6.41, 30.45], [-4.38, 1.74, 29.19], [-3.0, 6.98, 29.25], [-3.69, 4.34, 28.16], [-3.65, 0.74, 28.02], [-5.03, 6.94, 27.98], [-2.28, 1.77, 28.06], [-2.92, 6.97, 26.89], [-4.29, 1.74, 26.81], [-10.49, 1.67, 46.94], [-5.18, 4.31, 46.95], [-9.92, 4.19, 45.66], [-5.76, 5.4, 45.82], [-7.23, 4.5, 45.79], [-8.45, 1.48, 45.79], [-5.15, 4.36, 44.59], [-10.53, 1.62, 44.58], [-8.52, 4.01, 43.37], [-7.15, 2.0, 43.37], [-7.84, 6.61, 42.24], [-7.84, 3.0, 42.18], [-9.21, 2.0, 42.19], [-6.47, 4.0, 42.19], [-7.15, 1.99, 41.0], [-8.53, 4.01, 41.0], [-10.61, 1.59, 39.86], [-5.06, 4.41, 39.86], [-9.92, 4.2, 38.67], [-5.75, 5.41, 38.67], [-7.11, 4.39, 38.68], [-8.57, 1.62, 38.67], [-5.07, 4.4, 37.48], [-10.61, 1.6, 37.48], [-8.52, 4.0, 36.34], [-7.15, 2.0, 36.34], [-7.84, 6.61, 35.15], [-7.84, 3.0, 35.15], [-9.19, 1.98, 35.16], [-6.48, 4.02, 35.15], [-7.15, 1.99, 33.97], [-8.53, 4.01, 33.96], [-10.61, 1.59, 32.82], [-5.06, 4.41, 32.82], [-9.93, 4.19, 31.63], [-5.75, 5.41, 31.65], [-7.13, 4.41, 31.63], [-8.55, 1.59, 31.62], [-5.1, 4.39, 30.44], [-10.6, 1.6, 30.46], [-8.52, 3.82, 29.18], [-7.2, 1.81, 29.15], [-7.8, 6.41, 28.14], [-7.89, 2.81, 27.96], [-9.29, 1.82, 27.99], [-6.48, 3.79, 27.91], [-7.27, 1.77, 26.78], [-8.58, 3.8, 26.81], [-2.16, 4.08, 46.94], [-9.35, 6.71, 46.95], [-1.59, 6.59, 45.66], [-9.92, 0.58, 45.82], [-11.4, 6.9, 45.79], [-0.12, 3.89, 45.79], [-9.32, 6.76, 44.59], [-2.2, 4.03, 44.58], [-0.19, 6.41, 43.37], [-11.32, 4.4, 43.37], [-12.01, 1.79, 42.24], [-12.01, 5.41, 42.18], [-0.87, 4.41, 42.19], [-10.64, 6.41, 42.19], [-11.32, 4.4, 41.0], [-0.19, 6.41, 41.0], [-2.27, 4.0, 39.86], [-9.23, 6.81, 39.86], [-1.59, 6.61, 38.67], [-9.92, 0.6, 38.67], [-11.28, 6.79, 38.68], [-0.23, 4.02, 38.67], [-9.24, 6.8, 37.48], [-2.27, 4.01, 37.48], [-0.19, 6.41, 36.34], [-11.31, 4.41, 36.34], [-12.0, 1.8, 35.15], [-12.0, 5.41, 35.15], [-0.86, 4.39, 35.16], [-10.65, 6.43, 35.15], [-11.32, 4.4, 33.97], [-0.19, 6.41, 33.96], [-2.27, 4.0, 32.82], [-9.23, 6.81, 32.82], [-1.58, 6.62, 31.64], [-9.92, 0.59, 31.64], [-11.29, 6.8, 31.64], [-0.21, 4.01, 31.63], [-9.25, 6.79, 30.45], [-2.27, 4.02, 30.46], [-0.12, 6.45, 29.3], [-11.34, 4.4, 29.21], [-12.04, 1.84, 28.17], [-12.01, 5.46, 28.06], [-0.94, 4.52, 28.05], [-10.57, 6.38, 28.03], [-11.42, 4.47, 26.84], [-0.16, 6.55, 26.95]], "relaxed_positions_A": [[-8.34, 0.01, 6.81], [-6.26, 1.21, 7.48], [-8.34, 2.41, 8.4], [-6.25, 1.21, 9.94], [-8.34, 2.41, 10.86], [-8.34, 0.0, 11.73], [-8.34, 2.41, 13.43], [-8.34, 0.0, 14.29], [-6.25, 1.2, 15.14], [-8.34, 0.0, 16.84], [-6.25, 1.2, 17.69], [-8.34, 2.41, 18.54], [-6.25, 1.2, 20.24], [-8.31, 2.44, 21.07], [-8.25, 7.17, 22.16], [-8.36, 2.81, 23.58], [-8.48, 0.4, 24.36], [-6.34, 1.04, 23.88], [-10.42, 3.62, 6.81], [-8.34, 4.82, 7.48], [-10.42, 6.02, 8.4], [-8.33, 4.82, 9.94], [-10.42, 6.02, 10.86], [-10.42, 3.61, 11.73], [-10.42, 6.02, 13.43], [-10.42, 3.61, 14.29], [-8.34, 4.81, 15.14], [-10.42, 3.61, 16.84], [-8.34, 4.81, 17.69], [-10.42, 6.02, 18.54], [-8.34, 4.81, 20.24], [-10.41, 6.02, 21.08], [-10.36, 3.68, 21.86], [-10.2, 5.9, 23.71], [-10.52, 3.59, 24.35], [-7.26, 6.03, 25.58], [-4.17, 0.01, 6.81], [-2.09, 1.21, 7.48], [-4.17, 2.41, 8.4], [-2.08, 1.21, 9.94], [-4.17, 2.41, 10.86], [-4.17, 0.0, 11.73], [-4.17, 2.41, 13.43], [-4.17, 0.0, 14.29], [-2.08, 1.2, 15.14], [-4.17, 0.0, 16.84], [-2.08, 1.2, 17.69], [-4.17, 2.41, 18.54], [-2.08, 1.2, 20.24], [-4.18, 2.4, 21.09], [-4.14, 0.09, 22.0], [-4.15, 2.61, 23.67], [-4.25, 7.15, 24.38], [-1.58, 1.45, 23.42], [-6.25, 3.62, 6.81], [-4.17, 4.82, 7.48], [-6.25, 6.02, 8.4], [-4.17, 4.82, 9.94], [-6.25, 6.02, 10.86], [-6.25, 3.61, 11.73], [-6.25, 6.02, 13.43], [-6.25, 3.61, 14.29], [-4.17, 4.81, 15.14], [-6.25, 3.61, 16.84], [-4.17, 4.81, 17.69], [-6.25, 6.02, 18.54], [-4.17, 4.81, 20.24], [-6.2, 6.0, 21.08], [-6.3, 3.56, 21.95], [-5.53, 5.53, 23.4], [-6.14, 3.6, 24.52], [-4.22, 4.71, 25.64], [-0.0, 0.01, 6.81], [-10.43, 1.21, 7.48], [-0.0, 2.41, 8.4], [-10.42, 1.21, 9.94], [-0.0, 2.41, 10.86], [0.0, 0.0, 11.73], [-12.5, 2.41, 13.43], [0.0, 0.0, 14.29], [-10.42, 1.2, 15.14], [0.0, 0.0, 16.84], [-10.42, 1.2, 17.69], [-12.5, 2.41, 18.54], [-10.42, 1.2, 20.24], [-12.47, 2.41, 21.16], [-0.01, 7.08, 21.83], [-10.96, 1.46, 23.28], [-0.02, 7.2, 24.21], [-12.32, 1.98, 25.58], [-2.08, 3.62, 6.81], [-0.01, 4.82, 7.48], [-2.08, 6.02, 8.4], [-12.5, 4.82, 9.94], [-2.09, 6.02, 10.86], [-2.08, 3.61, 11.73], [-2.08, 6.02, 13.43], [-2.08, 3.61, 14.29], [0.0, 4.81, 15.14], [-2.08, 3.61, 16.84], [0.0, 4.81, 17.69], [-2.08, 6.02, 18.54], [0.0, 4.81, 20.24], [-2.09, 6.03, 21.07], [-2.22, 3.68, 22.01], [-2.26, 5.89, 23.66], [-2.05, 3.57, 24.34], [-0.0, 4.2, 23.35], [-6.33, 6.49, 46.88], [-1.02, 1.91, 46.88], [-5.76, 1.79, 45.59], [-1.59, 2.99, 45.75], [-3.07, 2.1, 45.73], [-4.29, 6.3, 45.72], [-0.99, 1.96, 44.52], [-6.37, 6.44, 44.52], [-4.36, 1.61, 43.3], [-2.99, 6.82, 43.3], [-3.68, 4.21, 42.17], [-3.68, 0.6, 42.11], [-5.04, 6.82, 42.12], [-2.31, 1.6, 42.12], [-2.99, 6.81, 40.93], [-4.36, 1.61, 40.93], [-6.44, 6.41, 39.79], [-0.9, 2.01, 39.79], [-5.76, 1.8, 38.6], [-1.59, 3.01, 38.6], [-2.95, 1.99, 38.61], [-4.4, 6.44, 38.6], [-0.91, 2.0, 37.42], [-6.45, 6.42, 37.41], [-4.36, 1.6, 36.27], [-2.99, 6.82, 36.27], [-3.67, 4.21, 35.08], [-3.67, 0.6, 35.08], [-5.03, 6.8, 35.09], [-2.32, 1.62, 35.08], [-2.99, 6.81, 33.9], [-4.36, 1.61, 33.9], [-6.44, 6.41, 32.75], [-0.9, 2.01, 32.75], [-5.77, 1.8, 31.51], [-1.59, 3.01, 31.57], [-2.96, 2.01, 31.57], [-4.38, 6.41, 31.56], [-0.91, 2.0, 30.39], [-6.44, 6.42, 30.38], [-4.37, 1.74, 29.16], [-2.99, 6.99, 29.22], [-3.69, 4.35, 28.07], [-3.64, 0.75, 27.98], [-5.02, 6.95, 27.94], [-2.28, 1.78, 28.01], [-2.93, 6.97, 26.85], [-4.28, 1.74, 26.77], [-10.5, 1.68, 46.88], [-5.19, 4.31, 46.88], [-9.93, 4.19, 45.59], [-5.76, 5.4, 45.75], [-7.23, 4.5, 45.73], [-8.46, 1.49, 45.72], [-5.16, 4.36, 44.52], [-10.54, 1.62, 44.52], [-8.53, 4.01, 43.3], [-7.16, 2.0, 43.3], [-7.84, 6.61, 42.17], [-7.84, 3.01, 42.11], [-9.21, 2.01, 42.12], [-6.48, 4.01, 42.12], [-7.16, 2.0, 40.93], [-8.53, 4.01, 40.93], [-10.61, 1.6, 39.79], [-5.07, 4.41, 39.79], [-9.93, 4.21, 38.6], [-5.76, 5.41, 38.6], [-7.12, 4.39, 38.61], [-8.57, 1.62, 38.6], [-5.08, 4.4, 37.42], [-10.62, 1.61, 37.41], [-8.53, 4.01, 36.27], [-7.15, 2.01, 36.27], [-7.84, 6.61, 35.08], [-7.84, 3.01, 35.08], [-9.2, 1.99, 35.09], [-6.49, 4.03, 35.08], [-7.16, 2.0, 33.9], [-8.53, 4.01, 33.9], [-10.61, 1.6, 32.75], [-5.07, 4.41, 32.75], [-9.93, 4.2, 31.54], [-5.76, 5.41, 31.58], [-7.13, 4.42, 31.57], [-8.55, 1.6, 31.56], [-5.09, 4.4, 30.38], [-10.61, 1.61, 30.39], [-8.53, 3.86, 29.14], [-7.2, 1.84, 29.11], [-7.79, 6.43, 28.04], [-7.89, 2.83, 27.92], [-9.29, 1.85, 27.93], [-6.48, 3.81, 27.89], [-7.26, 1.8, 26.74], [-8.56, 3.83, 26.76], [-2.16, 4.08, 46.88], [-9.36, 6.72, 46.88], [-1.59, 6.6, 45.59], [-9.93, 0.59, 45.75], [-11.4, 6.91, 45.73], [-0.12, 3.89, 45.72], [-9.32, 6.77, 44.52], [-2.2, 4.03, 44.52], [-0.19, 6.42, 43.3], [-11.32, 4.41, 43.3], [-12.01, 1.8, 42.17], [-12.01, 5.41, 42.11], [-0.88, 4.41, 42.12], [-10.65, 6.41, 42.12], [-11.33, 4.4, 40.93], [-0.2, 6.42, 40.93], [-2.28, 4.01, 39.79], [-9.24, 6.82, 39.79], [-1.59, 6.61, 38.6], [-9.93, 0.6, 38.6], [-11.28, 6.8, 38.61], [-0.24, 4.03, 38.6], [-9.24, 6.81, 37.42], [-2.28, 4.01, 37.41], [-0.19, 6.41, 36.27], [-11.32, 4.41, 36.27], [-12.01, 1.8, 35.08], [-12.01, 5.41, 35.08], [-0.86, 4.39, 35.09], [-10.66, 6.44, 35.08], [-11.33, 4.4, 33.9], [-0.2, 6.42, 33.9], [-2.28, 4.01, 32.75], [-9.24, 6.82, 32.75], [-1.58, 6.63, 31.55], [-9.92, 0.6, 31.57], [-11.29, 6.82, 31.58], [-0.22, 4.01, 31.57], [-9.24, 6.8, 30.39], [-2.27, 4.02, 30.39], [-0.12, 6.46, 29.24], [-11.34, 4.41, 29.16], [-12.04, 1.86, 28.09], [-12.01, 5.47, 28.0], [-0.95, 4.54, 28.0], [-10.57, 6.39, 27.98], [-11.43, 4.47, 26.78], [-0.16, 6.56, 26.9]], "largest_force_eV_per_A": 0.176}, "notes_on_the_results": {"warnings": ["In the slab of BaSiF₆, the elements' potentials have shifted from the bulk's by amounts that differ by 0.37 eV, and their mean places its edges.", "The joined cell has rearranged, moving an atom of F in PbF₂ by 2.1 Å, and another search could end elsewhere.", "The comparison with measurements had no search of the whole zone, and took every spin–orbit shift from r²SCAN, so it doesn't test how the edges of PbF₂ are found here."]}, "run_times": ["structure search with the learned potential PET-MAD and D3 (252 atoms): 1,023 s on 16 vCPUs (AMD EPYC).", "r²SCAN+rVV10 potentials and edges of a bulk crystal in our DFT code, 2 runs (3 to 8 atoms): 5 to 7 s each on 16 vCPUs (AMD EPYC, Intel Xeon).", "HSE06 band edges of a bulk crystal in our DFT code, 2 runs (3 to 8 atoms): 6 to 8 s each on 16 vCPUs (AMD EPYC).", "r²SCAN+rVV10 relaxation of a slab in our DFT code, 3 runs (108 to 252 atoms): 102 to 1,201 s each on 16 vCPUs (AMD EPYC, Intel Xeon).", "r²SCAN+rVV10 single point of a slab in our DFT code, 3 runs (108 to 252 atoms): 66 to 380 s each on 16 vCPUs (AMD EPYC).", "HSE06 band edges of PbF₂, at listed points and over the zone, in our DFT code (3 atoms): 8 s on 16 vCPUs (AMD EPYC).", "HSE06 band edges of PbF₂ over the zone, without and with spin–orbit coupling, each started from r²SCAN, in our DFT code (3 atoms): 28 s on 16 vCPUs (Intel Xeon).", "HSE06 band edges of BaSiF₆, at listed points and over the zone, in our DFT code (8 atoms): 10 s on 16 vCPUs (Intel Xeon)."]}